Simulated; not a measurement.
{"material": "Fdd2 TiP₂S₆(100) on I4/mmm Cs₂HgO₂(110)", "family": "junctions of semiconductors and insulators", "design": {"substrate": "Cs2HgO2", "film": "TiP2S6", "fit": 1}, "method": "One abrupt interface between two stoichiometric slabs in vacuum, at 0 K, with the film strained to the substrate. Indices are on the axes of each space group's standard setting. Each crystal was relaxed beforehand in r²SCAN+rVV10 in VASP. The learned potential PET-MAD ranked its faces and endings, and with D3 chose the arrangement, and but for magnetic metals and some other magnets set the film's thinning and inner displacements and each slab's far face, which DFT holds as they are. r²SCAN+rVV10 in our DFT code (PAW, 480 eV, dipole correction) relaxed up to 6 Å on each side of the interface, and the same atoms of each slab alone, for up to three pairs of endings. The values are those of the pair with the highest work of separation less the cost of its two cuts, which is the potential's less what the bare slabs gain in DFT. Band edges are those of the unstrained bulk crystals in HSE06, plus any spin–orbit shift from r²SCAN in VASP, lined up by the atoms' potentials in each slab's middle, and followed to the interface along any field there.", "check_against_measurements": {"summary": "The valence offsets were compared with published measurements on 103 pairs, whatever face was measured, and the conduction offsets on 40, many of them derived from measured gaps. They were 0.91 and 0.93 eV off (root mean square). Half of the valence offsets were within 0.38 eV, but 19 missed by over 1 eV, and the worst by 3.9 eV. Sorted afterwards, those with a face that is said to be made neutral by a partly filled plane, or with a warning of a field, did no better than predicting no change, and those with a gap of over 6 eV were about 1.2 eV off. The work and the dipole are unchecked. About a fifth of the library was added after this comparison: most of its magnets, ordered alloys and semimetals, every crystal of over 24 atoms, and those with Pr, Nd or a noble gas.", "properties": {"valence offset": {"bar": "missed, with a mean error in a change of 0.92 eV, against a bar of 0.35 and 1.76 for predicting no change", "least_change_taken_as_resolved": "0.95 eV"}, "conduction offset": {"bar": "missed, with a mean error in a change of 0.70 eV, against a bar of 0.35 and 1.42 for predicting no change", "least_change_taken_as_resolved": "0.95 eV"}}}, "known_limit": "Our DFT code often warns that a k-mesh, which is shifted off Γ, lacks the crystal's symmetry. For 107 bulk crystals with that warning, the HSE06 gaps were within 0.1 eV of VASP's. Its effect on the slabs is untested.", "warnings": ["Nothing tests how far the two crystals would react in time, or whether this interface could be grown. Other faces, endings or oxygen contents can give very different values."], "caution": "Some of these results are doubtful; see the notes after them.", "substrate": {"formula": "Cs2HgO2", "space_group": "I4/mmm", "lattice_lengths_A": [4.358, 4.358, 14.579], "face": "(110)", "cells_in_the_ending": 1, "outer_planes_before_relaxing": "Cs₂HgO₂, Cs₂HgO₂ at 3.1 Å", "on_the_relaxed_bare_face": "each element's outermost atom lies at a depth of 0.0 Å for Cs, 0.1 Å for Hg and 0.1 Å for O", "hse06_gap_eV": 3.41, "r2scan_rvv10_gap_without_spin_orbit_coupling_eV": 2.44, "spin_orbit_coupling_included": true, "bare_ionisation_energy_eV": 4.67, "bare_electron_affinity_eV": 1.27}, "film": {"formula": "TiP2S6", "space_group": "Fdd2", "lattice_lengths_A": [7.633, 11.07, 21.064], "face": "(100)", "cells_in_the_ending": 1, "outer_planes_before_relaxing": "S₂, P at 1.2 Å, TiS₄ at 2.0 Å, P₂ at 3.0 Å (the cut goes through a plane of TiS₆, and leaves it partly filled, with S₂)", "on_the_relaxed_bare_face": "each element's outermost atom lies at a depth of 0.0 Å for S, 1.0 Å for P and 1.9 Å for Ti", "note": "The lattice lengths are the unstrained crystal's, and the bare levels the strained film's.", "hse06_gap_eV": 2.33, "r2scan_rvv10_gap_without_spin_orbit_coupling_eV": 1.57, "spin_orbit_coupling_included": false, "bare_ionisation_energy_eV": 6.99, "bare_electron_affinity_eV": 4.66}, "fit": "2 cells of TiP₂S₆(100) on 5 of Cs₂HgO₂(110), with [011] along [3-3-1], in 224.6 Å² and 330 atoms; the film is strained by +0.7% and −4.3% in the plane and +1.0% along its normal", "values": {"valence_offset_eV": -0.84, "conduction_offset_eV": -1.92, "work_of_separation_J_per_m2": 0.2, "shortest_distance_across_A": 1.73, "interface_dipole_eV": 1.48, "alignment": "staggered (type II), with the lower conduction edge in TiP₂S₆ and the higher valence edge in Cs₂HgO₂"}, "standard_errors": {}, "definitions": {"valence_offset_eV": "The film's valence edge less the substrate's.", "conduction_offset_eV": "The film's conduction edge less the substrate's.", "work_of_separation_J_per_m2": "The energy to part the interface into two relaxed slabs, with the film still strained.", "shortest_distance_across_A": "The shortest distance between an atom of the substrate and one of the film.", "interface_dipole_eV": "How far joining raises the film's levels against the substrate's, from where a common vacuum level puts them."}, "search": ["the learned potential PET-MAD, with D3's dispersion, relaxed 32 placings, and has a work of separation of 0.24 J/m² for this one", "Cs₂HgO₂ ends, before relaxing and in one cell of its face, in Cs₂HgO₂, Cs₂HgO₂ at 3.1 Å", "TiP₂S₆ ends, before relaxing and in one cell of its face, in S₂, P at 1.2 Å, TiS₄ at 2.0 Å, P₂ at 3.0 Å (the cut goes through a plane of TiS₆, and leaves it partly filled, with S₂)"], "other_endings": [], "bonding": "shortest distance across 1.73 Å (S–O, the film's atom first); contacts within 1.17 times their covalent radii and 0.7 Å of both atoms' shortest: S–O 0.4 per nm² at 1.73 Å, S–Cs 3.6 per nm² at 3.41–3.98 Å", "structure": {"cell_A": [[-9.244, -7.29, 0.0], [12.325, -14.579, 0.0], [0.0, 0.0, 51.84]], "symbols": "Cs Cs Hg O O Cs Cs Hg O O Cs Cs Hg O O Cs Cs Hg O O Cs Cs Hg O O Cs Cs Hg O O Cs Cs Hg O O Cs Cs Hg O O Cs Cs Hg O O Cs Cs Hg O O Cs Cs Hg O O Cs Cs Hg O O Cs Cs Hg O O Cs Cs Hg O O Cs Cs Hg O O Cs Cs Hg O O Cs Cs Hg O O Cs Cs Hg O O Cs Cs Hg O O Cs Cs Hg O O Cs Cs Hg O O Cs Cs Hg O O Cs Cs Hg O O Cs Cs Hg O O Cs Cs Hg O O Cs Cs Hg O O Cs Cs Hg O O Cs Cs Hg O O Cs Cs Hg O O Cs Cs Hg O O S S P S S Ti S S P P S S S Ti S S S P P S S S Ti S S S P P S S S Ti S S S P P S S S Ti S S S P P S S S Ti S S S P P S S S Ti S S S P P S S S Ti S S S P P S S S Ti S S S P P S S Ti S S P S S S S P S S Ti S S P P S S S Ti S S S P P S S S Ti S S S P P S S S Ti S S S P P S S S Ti S S S P P S S S Ti S S S P P S S S Ti S S S P P S S S Ti S S S P P S S S Ti S S S P P S S Ti S S P S S", "substrate_atoms": 150, "positions_from_the_learned_potential_A": [[3.08, -9.73, 6.7], [-0.01, -12.13, 6.69], [3.07, -14.57, 6.8], [3.07, -12.61, 6.82], [-0.01, -9.25, 6.82], [-0.0, -9.69, 9.84], [3.08, -12.17, 9.84], [-0.0, -14.58, 9.75], [-0.01, -12.61, 9.74], [3.08, -9.25, 9.75], [3.08, -9.69, 12.92], [-0.0, -12.18, 12.92], [3.08, -14.58, 12.92], [3.08, -12.6, 12.92], [-0.0, -9.27, 12.92], [0.0, -9.69, 16.0], [3.08, -12.18, 16.0], [0.0, -14.58, 16.0], [0.0, -12.6, 16.0], [3.08, -9.27, 16.0], [3.09, -9.74, 19.15], [0.0, -12.16, 19.13], [3.09, -14.6, 19.14], [3.07, -12.64, 19.07], [0.02, -9.25, 19.07], [0.03, -9.73, 22.24], [3.04, -12.07, 22.65], [0.0, -14.57, 22.05], [-0.0, -12.61, 22.1], [3.14, -9.23, 22.06], [-0.0, -2.44, 6.7], [-3.09, -4.84, 6.69], [-0.01, -7.28, 6.8], [-0.02, -5.32, 6.82], [9.24, -16.54, 6.82], [9.24, -16.98, 9.84], [-0.0, -4.88, 9.84], [-3.09, -7.29, 9.75], [-3.1, -5.32, 9.74], [-0.0, -1.96, 9.75], [0.0, -2.4, 12.92], [-3.08, -4.89, 12.92], [0.0, -7.29, 12.92], [0.0, -5.31, 12.92], [9.24, -16.56, 12.92], [9.24, -16.98, 16.0], [-0.0, -4.89, 16.0], [-3.08, -7.29, 16.0], [-3.08, -5.31, 16.0], [-0.0, -1.98, 16.0], [-0.03, -2.43, 19.17], [-3.07, -4.84, 19.16], [0.01, -7.29, 19.11], [0.01, -5.33, 19.12], [9.25, -16.55, 18.98], [-3.05, -2.56, 23.02], [0.01, -4.9, 22.31], [-3.07, -7.26, 21.99], [-3.1, -5.29, 22.07], [-0.09, -2.01, 22.16], [-0.0, -17.02, 6.7], [6.16, -12.13, 6.69], [9.23, -14.57, 6.8], [9.23, -12.61, 6.82], [6.15, -9.25, 6.82], [6.16, -9.69, 9.84], [9.24, -12.17, 9.84], [6.16, -14.58, 9.75], [6.15, -12.61, 9.74], [-0.0, -16.54, 9.75], [0.0, -16.98, 12.92], [6.16, -12.18, 12.92], [9.24, -14.58, 12.92], [9.24, -12.6, 12.92], [6.16, -9.27, 12.92], [6.16, -9.69, 16.0], [9.24, -12.18, 16.0], [6.16, -14.58, 16.0], [6.16, -12.6, 16.0], [-0.0, -16.56, 16.0], [0.02, -16.99, 19.03], [6.12, -12.18, 19.14], [9.24, -14.6, 19.01], [9.22, -12.64, 18.99], [6.18, -9.28, 19.12], [6.21, -9.71, 22.28], [9.31, -12.17, 21.95], [6.14, -14.67, 22.14], [6.0, -12.71, 22.08], [0.01, -16.52, 21.9], [-3.09, -9.73, 6.7], [3.07, -4.84, 6.69], [6.15, -7.28, 6.8], [-3.1, -12.61, 6.82], [-6.17, -9.25, 6.82], [-6.16, -9.69, 9.84], [-3.09, -12.17, 9.84], [3.08, -7.29, 9.75], [3.07, -5.32, 9.74], [-3.08, -9.25, 9.75], [-3.08, -9.69, 12.92], [3.08, -4.89, 12.92], [6.16, -7.29, 12.92], [-3.08, -12.6, 12.92], [-6.16, -9.27, 12.92], [-6.16, -9.69, 16.0], [-3.08, -12.18, 16.0], [3.08, -7.29, 16.0], [3.08, -5.31, 16.0], [-3.08, -9.27, 16.0], [-3.08, -9.75, 19.08], [3.1, -4.88, 19.17], [6.17, -7.32, 19.13], [-3.08, -12.65, 19.09], [-6.19, -9.27, 19.15], [-6.21, -9.7, 22.36], [-3.06, -12.03, 22.56], [3.14, -7.27, 22.15], [3.14, -5.31, 22.15], [-3.06, -9.23, 21.9], [6.16, -17.02, 6.7], [3.07, -19.42, 6.69], [-6.17, -7.28, 6.8], [-6.18, -5.32, 6.82], [3.07, -16.54, 6.82], [3.08, -16.98, 9.84], [-6.17, -4.88, 9.84], [12.32, -14.58, 9.75], [3.07, -19.9, 9.74], [6.16, -16.54, 9.75], [6.16, -16.98, 12.92], [3.08, -19.47, 12.92], [-6.16, -7.29, 12.92], [-6.16, -5.31, 12.92], [3.08, -16.56, 12.92], [3.08, -16.98, 16.0], [-6.16, -4.89, 16.0], [-0.0, -0.0, 16.0], [3.08, -19.89, 16.0], [6.16, -16.56, 16.0], [6.2, -17.01, 19.16], [3.11, -19.46, 19.08], [-6.17, -7.31, 19.13], [-6.16, -5.35, 19.09], [3.12, -16.56, 19.16], [3.05, -17.07, 22.33], [-6.17, -4.91, 22.25], [-0.05, -0.05, 22.12], [3.09, -19.96, 21.95], [6.25, -16.62, 22.16], [-6.05, -6.03, 45.15], [3.01, -21.75, 45.09], [-7.68, -6.21, 44.17], [9.76, -11.76, 43.85], [3.79, -19.22, 43.19], [0.46, -9.88, 43.25], [3.49, -13.15, 43.18], [6.58, -12.81, 43.46], [-7.6, -7.65, 42.45], [8.44, -12.84, 42.75], [-0.17, -0.27, 41.5], [5.43, -15.57, 41.65], [-1.52, -11.0, 42.42], [5.17, -13.12, 41.46], [8.09, -9.89, 41.27], [-6.11, -7.15, 41.18], [2.19, -16.32, 41.43], [8.37, -11.83, 40.77], [3.8, -15.54, 40.48], [6.92, -12.83, 39.78], [0.08, -14.44, 39.72], [3.63, -13.7, 39.67], [0.61, -16.8, 39.63], [4.4, -18.72, 39.46], [0.87, -19.25, 39.76], [6.05, -7.55, 39.45], [3.98, -16.89, 38.74], [-1.41, -15.06, 38.51], [2.21, -16.71, 37.79], [-6.11, -6.49, 37.75], [-0.99, -16.89, 37.78], [6.02, -18.62, 37.63], [-1.75, -11.85, 37.54], [5.47, -16.26, 37.54], [12.21, -14.53, 37.55], [-1.59, -13.71, 36.78], [-7.75, -6.42, 36.61], [6.05, -7.24, 35.84], [10.09, -12.62, 35.85], [4.4, -19.14, 35.85], [-0.15, -11.34, 35.76], [3.64, -13.25, 35.61], [0.06, -13.78, 35.64], [6.83, -13.07, 35.6], [-7.58, -7.77, 34.88], [8.6, -13.24, 34.66], [-0.1, -0.31, 33.94], [5.45, -15.6, 33.89], [-1.76, -11.43, 33.92], [5.24, -13.15, 33.77], [8.26, -10.03, 33.68], [-6.09, -7.15, 33.68], [2.19, -16.36, 33.69], [8.43, -11.89, 32.92], [3.8, -15.53, 32.75], [6.82, -12.7, 31.99], [0.08, -14.44, 32.0], [3.63, -13.67, 32.0], [0.62, -16.8, 31.9], [4.41, -18.72, 31.75], [10.07, -11.96, 31.78], [6.06, -7.6, 31.74], [3.98, -16.89, 31.02], [-1.41, -15.04, 30.79], [2.21, -16.66, 30.07], [-5.88, -6.55, 29.3], [-1.0, -16.88, 30.08], [6.01, -18.56, 29.88], [-1.71, -11.84, 29.87], [5.49, -16.26, 29.82], [-9.12, -7.39, 29.73], [-1.59, -13.69, 29.04], [-7.79, -6.35, 28.61], [6.02, -7.13, 28.09], [10.13, -12.62, 28.58], [4.22, -18.97, 28.27], [-0.2, -11.26, 28.1], [3.9, -12.76, 26.9], [0.0, -13.7, 27.81], [6.76, -12.86, 28.19], [-7.8, -7.32, 26.62], [8.6, -12.98, 27.33], [11.87, -14.6, 26.01], [-1.96, -11.06, 26.4], [5.92, -11.51, 26.4], [7.65, -9.83, 26.64], [-6.47, -6.15, 25.65], [8.65, -11.39, 25.78], [7.13, -12.29, 24.59], [1.2, -18.45, 25.09], [4.73, -9.67, 45.15], [1.47, -10.81, 45.09], [3.11, -9.85, 44.17], [-1.03, -8.12, 43.85], [2.25, -8.28, 43.19], [11.24, -13.52, 43.25], [-7.3, -9.51, 43.18], [-4.21, -9.16, 43.46], [3.18, -11.29, 42.45], [-2.34, -9.19, 42.75], [1.37, -11.2, 41.5], [3.89, -4.64, 41.65], [9.26, -14.65, 42.42], [-5.62, -9.48, 41.46], [-2.69, -6.25, 41.27], [4.67, -10.79, 41.18], [0.65, -5.39, 41.43], [-2.41, -8.18, 40.77], [2.26, -4.61, 40.48], [-3.86, -9.18, 39.78], [-1.46, -3.51, 39.72], [2.09, -2.76, 39.67], [-0.93, -5.87, 39.63], [2.86, -7.78, 39.46], [-0.67, -8.32, 39.76], [-4.73, -3.91, 39.45], [2.44, -5.95, 38.74], [-2.95, -4.13, 38.51], [0.67, -5.77, 37.79], [4.68, -10.13, 37.75], [-2.53, -5.96, 37.78], [4.47, -7.68, 37.63], [9.03, -15.5, 37.54], [3.93, -5.32, 37.54], [1.42, -10.89, 37.55], [-3.13, -2.78, 36.78], [3.03, -10.07, 36.61], [7.59, -18.17, 35.84], [-0.69, -8.97, 35.85], [2.86, -8.2, 35.85], [10.63, -14.98, 35.76], [-7.15, -9.6, 35.61], [-1.48, -2.85, 35.64], [-3.96, -9.42, 35.6], [3.21, -11.42, 34.88], [-2.18, -9.6, 34.66], [1.44, -11.24, 33.94], [3.91, -4.67, 33.89], [9.03, -15.07, 33.92], [-5.54, -9.5, 33.77], [-2.52, -6.38, 33.68], [4.7, -10.79, 33.68], [0.65, -5.42, 33.69], [-2.36, -8.25, 32.92], [2.26, -4.6, 32.75], [-3.97, -9.06, 31.99], [-1.46, -3.5, 32.0], [2.09, -2.74, 32.0], [-0.92, -5.87, 31.9], [2.87, -7.78, 31.75], [-0.71, -8.31, 31.78], [-4.73, -3.96, 31.74], [2.44, -5.95, 31.02], [-2.95, -4.12, 30.81], [0.66, -5.73, 30.08], [4.79, -10.12, 29.63], [-2.55, -5.96, 30.09], [4.46, -7.66, 29.91], [9.09, -15.51, 29.93], [3.93, -5.32, 29.82], [1.63, -11.07, 29.67], [-3.11, -2.76, 29.07], [3.03, -9.99, 28.68], [7.58, -18.03, 28.09], [-0.55, -8.92, 28.47], [2.71, -8.04, 28.24], [10.6, -14.92, 28.15], [-6.9, -9.1, 26.95], [-1.5, -2.78, 27.87], [-3.87, -9.11, 28.41], [3.05, -10.94, 26.66], [-2.16, -9.25, 27.31], [1.16, -10.93, 25.99], [8.84, -14.79, 26.45], [-4.94, -7.62, 26.89], [-3.09, -6.06, 26.69], [4.39, -9.84, 25.62], [-2.3, -7.67, 25.73], [-3.99, -8.58, 24.95], [-0.61, -7.46, 24.81]], "relaxed_positions_A": [[3.08, -9.73, 6.7], [-0.01, -12.13, 6.69], [3.07, -14.57, 6.8], [3.07, -12.61, 6.82], [-0.01, -9.25, 6.82], [-0.0, -9.69, 9.84], [3.08, -12.17, 9.84], [-0.0, -14.58, 9.75], [-0.01, -12.61, 9.74], [3.08, -9.25, 9.75], [3.08, -9.69, 12.92], [0.0, -12.18, 12.92], [3.08, -14.58, 12.92], [3.08, -12.6, 12.92], [0.0, -9.27, 12.92], [0.0, -9.69, 16.0], [3.08, -12.18, 16.0], [0.0, -14.58, 16.0], [0.0, -12.6, 16.0], [3.08, -9.27, 16.0], [3.04, -9.71, 19.09], [-0.01, -12.17, 19.08], [3.1, -14.58, 19.25], [3.15, -12.61, 19.31], [-0.03, -9.26, 19.09], [-0.09, -9.7, 22.17], [2.81, -12.0, 22.5], [-0.08, -14.57, 21.97], [-0.1, -12.61, 22.04], [3.04, -9.2, 21.99], [-0.0, -2.44, 6.7], [-3.09, -4.84, 6.69], [-0.01, -7.28, 6.8], [-0.02, -5.32, 6.82], [9.24, -16.54, 6.82], [9.24, -16.98, 9.84], [-0.0, -4.88, 9.84], [-3.09, -7.29, 9.75], [-3.1, -5.32, 9.74], [-0.0, -1.96, 9.75], [0.0, -2.4, 12.92], [-3.08, -4.89, 12.92], [0.0, -7.29, 12.92], [0.0, -5.31, 12.92], [9.24, -16.56, 12.92], [9.24, -16.98, 16.0], [0.0, -4.89, 16.0], [-3.08, -7.29, 16.0], [-3.08, -5.31, 16.0], [0.0, -1.98, 16.0], [-0.0, -2.43, 19.08], [-3.07, -4.86, 19.03], [-0.02, -7.29, 19.11], [0.01, -5.33, 19.13], [9.23, -16.57, 19.16], [-3.01, -2.43, 22.31], [-0.01, -4.84, 22.25], [-3.09, -7.2, 21.9], [-3.09, -5.24, 21.95], [-0.01, -1.94, 22.04], [-0.0, -17.02, 6.7], [6.16, -12.13, 6.69], [9.23, -14.57, 6.8], [9.23, -12.61, 6.82], [6.15, -9.25, 6.82], [6.16, -9.69, 9.84], [9.24, -12.17, 9.84], [6.16, -14.58, 9.75], [6.15, -12.61, 9.74], [-0.0, -16.54, 9.75], [0.0, -16.98, 12.92], [6.16, -12.18, 12.92], [9.24, -14.58, 12.92], [9.24, -12.6, 12.92], [6.16, -9.27, 12.92], [6.16, -9.69, 16.0], [9.24, -12.18, 16.0], [6.16, -14.58, 16.0], [6.16, -12.6, 16.0], [0.0, -16.56, 16.0], [0.01, -16.98, 18.98], [6.13, -12.17, 19.06], [9.2, -14.61, 19.07], [9.14, -12.65, 19.0], [6.15, -9.31, 19.13], [6.13, -9.52, 22.19], [9.43, -12.15, 21.92], [5.95, -14.71, 22.45], [5.72, -12.74, 22.93], [-0.07, -16.53, 21.84], [-3.09, -9.73, 6.7], [3.07, -4.84, 6.69], [6.15, -7.28, 6.8], [-3.1, -12.61, 6.82], [-6.17, -9.25, 6.82], [-6.16, -9.69, 9.84], [-3.09, -12.17, 9.84], [3.08, -7.29, 9.75], [3.07, -5.32, 9.74], [-3.08, -9.25, 9.75], [-3.08, -9.69, 12.92], [3.08, -4.89, 12.92], [6.16, -7.29, 12.92], [-3.08, -12.6, 12.92], [-6.16, -9.27, 12.92], [-6.16, -9.69, 16.0], [-3.08, -12.18, 16.0], [3.08, -7.29, 16.0], [3.08, -5.31, 16.0], [-3.08, -9.27, 16.0], [-3.1, -9.74, 19.03], [3.08, -4.88, 19.08], [6.16, -7.33, 19.13], [-3.07, -12.66, 19.14], [-6.18, -9.26, 19.13], [-6.24, -9.69, 22.23], [-3.12, -12.07, 22.31], [3.04, -7.24, 22.05], [3.08, -5.27, 22.05], [-3.12, -9.17, 21.88], [6.16, -17.02, 6.7], [3.07, -19.42, 6.69], [-6.17, -7.28, 6.8], [-6.18, -5.32, 6.82], [3.07, -16.54, 6.82], [3.08, -16.98, 9.84], [-6.17, -4.88, 9.84], [12.32, -14.58, 9.75], [3.07, -19.9, 9.74], [6.16, -16.54, 9.75], [6.16, -16.98, 12.92], [3.08, -19.47, 12.92], [-6.16, -7.29, 12.92], [-6.16, -5.31, 12.92], [3.08, -16.56, 12.92], [3.08, -16.98, 16.0], [-6.16, -4.89, 16.0], [0.0, 0.0, 16.0], [3.08, -19.89, 16.0], [6.16, -16.56, 16.0], [6.16, -17.01, 19.06], [3.1, -19.45, 19.02], [-6.17, -7.29, 19.12], [-6.18, -5.32, 19.11], [3.08, -16.54, 19.17], [2.97, -17.03, 22.29], [-6.17, -4.89, 22.19], [0.02, 0.03, 22.03], [3.13, -19.87, 21.93], [6.15, -16.56, 22.02], [-6.05, -6.05, 45.15], [3.01, -21.77, 45.09], [-7.68, -6.23, 44.17], [9.76, -11.79, 43.85], [3.79, -19.24, 43.19], [0.46, -9.9, 43.25], [3.49, -13.17, 43.18], [6.57, -12.83, 43.46], [-7.6, -7.67, 42.44], [8.44, -12.86, 42.75], [-0.17, -0.29, 41.5], [5.43, -15.6, 41.65], [-1.53, -11.02, 42.42], [5.17, -13.15, 41.46], [8.09, -9.91, 41.27], [-6.12, -7.17, 41.18], [2.19, -16.35, 41.43], [8.37, -11.85, 40.77], [3.8, -15.56, 40.48], [6.92, -12.85, 39.78], [0.08, -14.46, 39.71], [3.63, -13.72, 39.67], [0.6, -16.82, 39.63], [4.4, -18.74, 39.46], [0.86, -19.27, 39.76], [6.05, -7.58, 39.45], [3.98, -16.91, 38.74], [-1.42, -15.09, 38.51], [2.2, -16.73, 37.79], [-6.11, -6.51, 37.75], [-0.99, -16.92, 37.78], [6.01, -18.64, 37.63], [-1.76, -11.87, 37.54], [5.46, -16.28, 37.54], [12.2, -14.56, 37.54], [-1.59, -13.73, 36.78], [-7.76, -6.44, 36.61], [6.04, -7.26, 35.84], [10.09, -12.64, 35.85], [4.4, -19.16, 35.85], [-0.15, -11.36, 35.76], [3.63, -13.27, 35.61], [0.05, -13.8, 35.64], [6.82, -13.09, 35.59], [-7.58, -7.8, 34.88], [8.6, -13.26, 34.66], [-0.11, -0.33, 33.94], [5.44, -15.62, 33.89], [-1.76, -11.45, 33.92], [5.24, -13.17, 33.77], [8.26, -10.05, 33.68], [-6.09, -7.17, 33.68], [2.19, -16.38, 33.69], [8.42, -11.91, 32.92], [3.8, -15.56, 32.75], [6.81, -12.72, 31.98], [0.07, -14.46, 31.99], [3.63, -13.69, 32.0], [0.62, -16.83, 31.9], [4.4, -18.74, 31.75], [10.07, -11.98, 31.78], [6.05, -7.62, 31.74], [3.98, -16.91, 31.02], [-1.41, -15.06, 30.79], [2.2, -16.71, 30.09], [-5.96, -6.54, 29.58], [-0.98, -16.89, 30.07], [5.98, -18.67, 29.89], [-1.65, -11.82, 29.84], [5.46, -16.31, 29.8], [-9.14, -7.51, 29.67], [-1.59, -13.69, 29.05], [-7.76, -6.45, 28.66], [6.0, -7.09, 28.11], [10.19, -12.68, 28.63], [4.23, -19.07, 28.25], [-0.11, -11.33, 28.03], [4.06, -12.83, 26.68], [0.0, -13.75, 27.81], [6.77, -12.82, 28.04], [-7.69, -7.42, 26.67], [8.65, -12.86, 27.32], [11.99, -14.68, 26.01], [-1.81, -11.07, 26.3], [6.09, -11.5, 26.08], [7.58, -9.69, 26.64], [-6.4, -6.26, 25.61], [8.61, -11.25, 25.84], [6.9, -12.35, 24.14], [1.12, -18.37, 25.02], [4.73, -9.69, 45.15], [1.46, -10.83, 45.09], [3.11, -9.87, 44.17], [-1.03, -8.14, 43.85], [2.25, -8.3, 43.19], [11.24, -13.55, 43.25], [-7.3, -9.53, 43.18], [-4.21, -9.19, 43.46], [3.18, -11.32, 42.44], [-2.34, -9.21, 42.75], [1.37, -11.23, 41.5], [3.89, -4.66, 41.65], [9.26, -14.67, 42.42], [-5.62, -9.5, 41.46], [-2.7, -6.27, 41.27], [4.67, -10.82, 41.18], [0.65, -5.41, 41.43], [-2.42, -8.21, 40.77], [2.26, -4.63, 40.48], [-3.87, -9.2, 39.78], [-1.46, -3.53, 39.71], [2.09, -2.79, 39.67], [-0.94, -5.89, 39.63], [2.86, -7.81, 39.46], [-0.68, -8.34, 39.76], [-4.74, -3.93, 39.45], [2.44, -5.97, 38.74], [-2.96, -4.15, 38.51], [0.66, -5.8, 37.79], [4.67, -10.16, 37.75], [-2.53, -5.98, 37.78], [4.47, -7.7, 37.63], [9.03, -15.52, 37.54], [3.92, -5.35, 37.54], [1.42, -10.91, 37.54], [-3.13, -2.8, 36.78], [3.03, -10.09, 36.61], [7.58, -18.19, 35.84], [-0.7, -8.99, 35.85], [2.86, -8.23, 35.85], [10.63, -15.0, 35.76], [-7.15, -9.63, 35.61], [-1.49, -2.87, 35.64], [-3.96, -9.45, 35.59], [3.21, -11.44, 34.88], [-2.19, -9.62, 34.66], [1.43, -11.26, 33.94], [3.9, -4.69, 33.89], [9.03, -15.09, 33.92], [-5.54, -9.53, 33.77], [-2.53, -6.41, 33.68], [4.69, -10.81, 33.68], [0.65, -5.44, 33.69], [-2.36, -8.27, 32.92], [2.26, -4.62, 32.75], [-3.97, -9.08, 31.98], [-1.47, -3.53, 31.99], [2.09, -2.76, 32.0], [-0.92, -5.89, 31.9], [2.86, -7.8, 31.75], [-0.72, -8.34, 31.78], [-4.73, -3.98, 31.74], [2.44, -5.97, 31.02], [-2.96, -4.13, 30.79], [0.66, -5.78, 30.09], [4.85, -10.14, 29.63], [-2.52, -5.97, 30.08], [4.45, -7.72, 29.89], [9.02, -15.51, 29.83], [3.91, -5.36, 29.81], [1.73, -11.13, 29.57], [-3.15, -2.78, 29.04], [3.14, -10.07, 28.57], [7.55, -18.12, 28.1], [-0.49, -8.98, 28.46], [2.77, -8.11, 28.18], [10.57, -14.93, 28.06], [-6.77, -9.19, 26.98], [-1.56, -2.8, 27.82], [-3.85, -9.19, 28.21], [3.21, -11.02, 26.55], [-2.05, -9.28, 27.24], [1.27, -10.99, 25.98], [8.96, -14.61, 26.31], [-4.8, -7.83, 26.5], [-3.08, -6.15, 26.58], [4.42, -9.85, 25.43], [-2.15, -7.71, 25.65], [-3.71, -8.71, 24.67], [-0.45, -7.41, 24.78]], "largest_force_eV_per_A": 0.052}, "notes_on_the_results": {"warnings": ["TiP₂S₆'s bare levels, and so the dipole, are those of its partly filled plane, and may be far from a real surface's. So may the line-up, where the crystals hardly bond.", "The joined cell has rearranged, moving an atom of Ti in TiP₂S₆ by 1.9 Å, and another search could end elsewhere.", "Alone, the slab of TiP₂S₆ has rearranged, moving an atom of Ti by 1.7 Å, much as in the joined cell. Its bare levels are that slab's, and the work is measured against it."]}, "run_times": ["structure search with the learned potential PET-MAD and D3 (330 atoms): 1,200 s on 16 vCPUs (AMD EPYC).", "r²SCAN+rVV10 potentials and edges of a bulk crystal in our DFT code, 2 runs (5 to 18 atoms): 7 to 48 s each on 16 vCPUs (AMD EPYC, Intel Xeon).", "HSE06 band edges of a bulk crystal in our DFT code, 2 runs (5 to 18 atoms): 11 to 22 s each on 16 vCPUs (AMD EPYC).", "r²SCAN+rVV10 relaxation of a slab in our DFT code, 2 runs (330 atoms): 2,119 to 3,733 s each on 60 vCPUs (Intel Xeon).", "r²SCAN+rVV10 single point of a slab in our DFT code (330 atoms): 459 s on 60 vCPUs (Intel Xeon).", "r²SCAN+rVV10 relaxation of a slab in our DFT code, 2 runs (150 to 180 atoms): 270 to 565 s each on 16 vCPUs (Intel Xeon).", "r²SCAN+rVV10 single point of a slab in our DFT code, 2 runs (150 to 180 atoms): 198 to 233 s each on 16 vCPUs (Intel Xeon)."]}